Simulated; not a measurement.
{"formula": "TiRh2P12", "space_group": "C2/c", "property": "plasma frequency and Fermi velocity", "method": {"name": "r²SCAN", "program": "The DFT code and BoltzTraP2 26.3.1", "known_error": "In our tests on 28 metals, its plasma frequencies missed the measured ones by 13% in the median and were mostly too high, most of all in the magnets Fe and FeSn, at 1.7 and 2.6 times the measured."}, "notes": ["The sums over the Fermi surface are at 300 K, without spin–orbit coupling. The plasma frequency is Drude's, unscreened. All electrons are taken to have one mean free path λ, which isn't calculated. Correlations that make electrons heavier are left out.", "These are the figures of the magnetic order that is given, and can change much with that order.", "The remaining notes are on the crystal's structure and ground state.", "r²SCAN can give a metal moments that are too large, or that the real one lacks, and can choose the wrong order."], "caution": "Some of these results are doubtful; see the notes after them.", "values": {"plasma_frequency_eV": 1.68, "rms_fermi_velocity_1e5_m_per_s": 3.42, "resistivity_times_mean_free_path_1e-16_ohm_m2": 64.2, "lowest_plasma_frequency_eV": 1.38, "highest_plasma_frequency_eV": 1.98, "resistivity_times_mean_free_path_along_best_axis_1e-16_ohm_m2": 44.7, "resistivity_times_mean_free_path_along_worst_axis_1e-16_ohm_m2": 91.5, "spin_polarisation_of_current_percent": -40}, "structure": {"cell": {"a": 16.895, "b": 5.794, "c": 10.923, "beta": 117.64}, "sites": [["Ti", "4e", 0, 0.1969, 0.25], ["Rh", "8f", 0.1696, 0.3212, 0.0522], ["P", "8f", 0.0228, 0.4593, 0.9209], ["P", "8f", 0.0647, 0.1444, 0.6721], ["P", "8f", 0.1118, 0.0587, 0.5076], ["P", "8f", 0.1518, 0.333, 0.2532], ["P", "8f", 0.1808, 0.3167, 0.8448], ["P", "8f", 0.2265, 0.3004, 0.5756]], "relaxed_in": "r²SCAN", "starting_structure": "a guess, made by putting other elements into another crystal's structure, and relaxing or resizing it with learned potentials"}, "ground_state": {"method": "r²SCAN", "program": "dft", "energy_above_hull_meV_per_atom": 30, "magnetic_order": "ferromagnetic"}, "notes_on_the_results": {"notes": ["The plasma frequency is 1.98 eV along b, 1.63 at 2° from c and 1.38 at 2° from the normal to the bc plane, with a root mean square of 1.68.", "The resistivity times λ is 44.7 × 10⁻¹⁶ Ω m² along b, 74.3 at 2° from c and 91.5 at 2° from the normal to the bc plane, with a harmonic mean of 64.2.", "The mean plasma frequency is 0.92 eV for the majority spin and 1.40 eV for the minority spin, which add in squares. In these sums the two spins have 0.03 and 0.11 states per eV and atom, with root-mean-square velocities of 3.83 and 3.28 × 10⁵ m/s. With one relaxation time, the current's spin polarisation is 40%, in favour of the minority spin.", "A check of the slopes at some points suggests that the interpolation makes the plasma frequency about 5% too low."]}, "run_times": {"this_property": ["r²SCAN single point with band energies, 65 runs (30 atoms, 240 k-points, spin-polarised): from 62 s (bands at 55 k-points) to 3.9 min (bands at 476 k-points) on 16 vCPUs, summing to 2.7 h.", "BoltzTraP2, band interpolation and Boltzmann transport, 5 runs (30 atoms): from 3 s (12 bands, 55 irreducible k-points) to 36 s (13 bands, 2,570 irreducible k-points) on 4 vCPUs (AMD EPYC), summing to 53 s.", "BoltzTraP2, band interpolation and Boltzmann transport, 2 runs (30 atoms, 13 bands): 2.6 min (7,153 irreducible k-points) and 13 min (15,238 irreducible k-points) on 32 vCPUs.", "Together these used 53 vCPU-hours."]}}